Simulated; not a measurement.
{"reaction": "Hf(N(CH3)2)4 + Si2H6 → Hf(N(CH3)2)3(SiH3) + SiH3N(CH3)2", "what": "Silylation in the gas: N(CH3)2 on Hf changes places with SiH3 on the Si of Si2H6.", "about": "One reaction of two uncharged molecules in the gas. The first is a precursor for atomic layer or chemical vapour deposition, a fragment of one or the product of its earlier exchanges, and the other a co-reactant, etchant, by-product or radical that it may meet. Such reactions run where doses overlap, and are only analogues of those on a surface. The reaction was listed by rule, so the same pair may react faster in another way, and its molecules may never have been made. Each is taken as a monomer, though some, such as BH3 and many of Al's, dimerise. Formulas show which atoms are joined, and no multiple bonds.", "method": {"program": "PySCF 2.15.1, in Gaussian basis sets with density fitting. Elements beyond Kr have scalar-relativistic core potentials, and lighter ones no relativity.", "search": "The learned potential OrbMol-v2 searched each molecule's shapes, conformers and spins. It sought the path from random guesses with the bonds half made, and by drawing the free molecules together, and followed each saddle down on both sides. Isomers of one complex are taken to interconvert freely.", "structures": "The lowest few forms of each molecule and the lowest path's saddles were relaxed in ωB97X-D3(BJ), in def2-TZVP with def2-SVP on C and H. So were that path's intermediates, and the reactants' complex and the deepest one where the potential binds them by over 34 kJ/mol, in one whole spin. That functional also gave the harmonic vibrations (by finite differences), the dipoles, the Mayer bond orders and the Hirshfeld charges, whose free atoms are spherical, spin-restricted Hartree–Fock ones.", "energies": "Single points on those structures in def2-TZVPD, with no counterpoise correction. ωB97M-V is the main method, and each molecule has the spin that is lowest in it. Open shells are unrestricted, and so is a singlet saddle, pair's complex or molecule with a partly filled d shell, where ωB97X-D3(BJ) finds that lower. Those states were tested for stability only in that functional, from which the others start. The d⁰ molecules of Cr, Ru and Os were tested too, unless a doubt says otherwise, but are taken as open shells only where all four functionals prefer that by 8 kJ/mol or more, since exact exchange favours it. Other singlet molecules are restricted and untested. r²SCAN has no exact exchange, and usually puts barriers too low. Spin–orbit coupling is left out, but for the levels of free O, OH and halogen atoms, which are from separate first-order PBE0 runs in our DFT code.", "thermal_terms": "Ideal gases at 1 bar, of rigid rotors with unscaled harmonic vibrations, each in one conformer. The entropy of modes under about 100 cm⁻¹ is damped by Grimme's formula. All the methods share these terms.", "rates": "Transition-state theory from the free reactants over each saddle, with Eckart's tunnelling. That is in series with their meeting, as hard spheres 5 Å across, and with the products' parting, by detailed balance with such a meeting (or for a single product, with its falling apart at kT/h). They're forward rates, in the limit of high pressure, with any complex in a steady state. An error of 10 kJ/mol changes one eightfold at 300 °C. The shared entropies' error can be tenfold too, and isn't in the spread."}, "known_errors": ["Against measurements on small molecules, ωB97M-V missed three of our five marks. Its reaction enthalpies are off by 7 kJ/mol on average (8%) in 27 cases with no transition metal, which passed, and by 20 (24%) in 14 with one, which missed. Its 16 rates of abstraction are off threefold on average, which passed. Its 12 other rates are off twentyfold, and their changes between like cases by 106%, which missed. The worst are its only two of transition metals: Ti(NMe2)4 with NH3 is ten million times too slow, for no known reason, and Fe(CO)4 with H2, which changes spin, 20,000 times too fast. Its 20 activation energies are off by 7 kJ/mol (42%), which missed. In that order CCSD(T), which lacks that Ti case, is off by 6%, 16%, elevenfold, eightfold and 21%. Four more cases have no calculated rate. Nearly all the rates are of silanes and germanes, and none is of Mo, W, Ru, Rh or Ir, nor of an exchange between centres, a silylation, an addition to an oxo or a transfer of O.", "In 47 random cases with a rate, most of them small, a separate search from other random starts gave one over ten times higher in 1 (2%), by 300,000 times, and over ten times lower in 2.", "DFT refines only the potential's lowest saddle for a stage, unless that fails. "], "molecules": {"Hf(N(CH3)2)4": {"spin": "singlet", "reacting_bonds": ["Hf–N 2.05 Å, order 1.04"], "charges_e": ["Hf +0.70"], "dipole_D": 0.01, "symmetry_number": 2}, "Si2H6": {"spin": "singlet", "reacting_bonds": ["Si–Si 2.33 Å, order 0.95"], "charges_e": ["Si +0.20"], "dipole_D": 0.0, "symmetry_number": 6}, "Hf(N(CH3)2)3(SiH3)": {"spin": "singlet", "reacting_bonds": ["Hf–Si 2.74 Å, order 0.91"], "charges_e": ["Hf +0.59"], "dipole_D": 3.85, "symmetry_number": 3}, "SiH3N(CH3)2": {"spin": "singlet", "reacting_bonds": ["Si–N 1.72 Å, order 1.11"], "charges_e": ["Si +0.34"], "dipole_D": 1.06, "symmetry_number": 1}}, "reaction_enthalpy_at_298_K_kJ_mol": {"ωB97M-V": 32.0, "PW6B95-D3(BJ)": 31.8, "PBE0-D3(BJ)": 35.7, "r²SCAN-D4": 37.9, "range": "6.1 kJ/mol, 18% of their mean size", "signs": "agree"}, "of_which_zero_point_kJ_mol": 6.1, "reaction_entropy_at_298_K_J_mol_K": 9.9, "ωB97M-V_reaction_free_energy_at_1_bar_kJ_mol": {"100 °C": 27.8, "200 °C": 26.2, "300 °C": 24.5, "400 °C": 22.8}, "paths": [{"whole_spin": "singlet", "tries": 200, "path": "The lowest found. A lower one may exist.", "stages": [{"imaginary_mode_cm-1": "212i", "enthalpy_over_the_free_reactants_at_298_K_kJ_mol": {"ωB97M-V": 42.4, "PW6B95-D3(BJ)": 27.6, "PBE0-D3(BJ)": 40.4, "r²SCAN-D4": 47.3, "range": "19.7 kJ/mol, 50% of their mean size", "signs": "agree"}, "of_which_zero_point_kJ_mol": 17.3, "entropy_at_298_K_J_mol_K": -224.6, "parting": ["Hf–N 2.31 Å, order 0.41", "Si–Si 2.58 Å, order 0.61"], "forming": ["Hf–Si 2.91 Å, order 0.41", "Si–N 1.86 Å, order 0.75"], "other_bonds_between_the_two": ["Hf–Si 2.85 Å, order 0.28", "Hf–H 2.42 Å, order 0.16"], "charge_on_the_first_reactants_atoms_e": 0.14, "structure_Å": "Hf 0.00 0.00 0.00; C 1.44 0.65 2.68; H 0.62 -0.01 3.02; H 2.40 0.20 3.00; H 1.32 1.61 3.23; N 1.38 0.85 1.25; C 2.42 1.74 0.78; H 3.43 1.34 0.98; H 2.36 2.74 1.26; H 2.34 1.90 -0.31; C -0.35 3.14 -0.78; H 0.71 3.45 -0.79; H -0.93 3.89 -1.36; H -0.69 3.16 0.26; N -0.49 1.80 -1.36; C 0.12 1.77 -2.70; H -0.05 0.80 -3.18; H -0.31 2.56 -3.35; H 1.21 1.93 -2.63; C 2.31 -0.72 -2.01; H 3.01 -1.57 -1.90; H 2.76 0.14 -1.48; H 2.26 -0.46 -3.09; N 1.00 -1.04 -1.47; C 0.42 -2.20 -2.12; H -0.53 -2.47 -1.65; H 1.10 -3.08 -2.06; H 0.23 -2.01 -3.20; C -2.28 -2.18 0.90; H -3.01 -1.57 0.34; H -2.24 -3.18 0.44; H -2.68 -2.30 1.93; N -0.98 -1.55 0.90; C 0.04 -2.37 1.53; H 1.04 -1.90 1.43; H 0.11 -3.37 1.06; H -0.15 -2.51 2.62; Si -2.31 1.30 1.18; H -2.86 2.70 1.14; H -1.37 1.33 2.35; H -3.46 0.43 1.54; Si -2.22 1.12 -1.39; H -1.86 -0.34 -1.50; H -2.45 1.57 -2.82; H -3.66 1.23 -0.94"}], "lowest_complexes_found": [{"what": "the products' complex", "enthalpy_over_the_free_reactants_at_298_K_kJ_mol": {"ωB97M-V": -11.1, "PW6B95-D3(BJ)": -11.2, "PBE0-D3(BJ)": -2.2, "r²SCAN-D4": 4.9, "range": "16.1 kJ/mol, of values near zero", "signs": "differ"}, "entropy_at_298_K_J_mol_K": -189.0, "parting": ["Hf–N 2.51 Å, order 0.24", "Si–Si 3.94 Å, order 0.00"], "forming": ["Hf–Si 2.73 Å, order 0.94", "Si–N 1.77 Å, order 0.89"], "charge_on_the_first_reactants_atoms_e": 0.14}]}], "rates": {"°C": [100, 200, 300, 400], "log10_rate_constant_cm3_per_molecule_and_s": {"ωB97M-V": [-23.9, -22.3, -21.2, -20.4], "PW6B95-D3(BJ)": [-21.8, -20.7, -19.9, -19.2], "PBE0-D3(BJ)": [-23.6, -22.1, -21.0, -20.2], "r²SCAN-D4": [-24.6, -22.8, -21.6, -20.8], "range": [2.8, 2.1, 1.7, 1.6]}, "ωB97M-V_log10_chance_per_collision": [-14.4, -12.8, -11.8, -11.0], "ωB97M-V_limited_at_300_°C_by": "a saddle", "ωB97M-V_tunnelling_factor_at_the_highest_saddle": [1.0, 1.0, 1.0, 1.0]}, "run_times": ["search over shapes, conformers and spins, with the learned potential OrbMol-v2, 2 runs (32 to 37 atoms): 139 to 169 s each on 16 vCPUs (AMD EPYC).", "ωB97X-D3(BJ) relaxations and vibrations, and single points in four functionals, in PySCF, 2 runs (32 to 37 atoms): 3,607 to 4,979 s each on 16 vCPUs (AMD EPYC, Intel Xeon).", "search over shapes, conformers and spins, with the learned potential OrbMol-v2, 2 runs (8 to 13 atoms): 16 to 20 s each on 4 vCPUs (AMD EPYC, Intel Xeon).", "ωB97X-D3(BJ) relaxations and vibrations, and single points in four functionals, in PySCF, 2 runs (8 to 13 atoms): 60 to 245 s each on 4 vCPUs (AMD EPYC).", "search for a reaction's path, with the learned potential OrbMol-v2 (45 atoms): 2,603 s on 16 vCPUs (Intel Xeon).", "ωB97X-D3(BJ) saddle search and vibrations, and single points in four functionals, in PySCF (45 atoms): 8,889 s on 32 vCPUs (AMD EPYC).", "ωB97X-D3(BJ) relaxation of a complex, its vibrations, and single points in four functionals, in PySCF (45 atoms): 10,155 s on 32 vCPUs (Intel Xeon).", "search for a reaction's path, with the learned potential OrbMol-v2 (45 atoms): 3,483 s on 32 vCPUs (AMD EPYC)."]}